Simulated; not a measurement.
{"formula": "Y2Pt4In3Ge", "space_group": "P-4m2", "property": "orbital make-up of the electronic states", "method": {"name": "r²SCAN, with Löwdin's projections of the states", "program": "our DFT code", "known_error": "In our tests on 61 crystals, our DFT code and VASP agreed within 0.05 eV on a centre and 1 point on a share nine times in ten, but another choice of orbitals often changes a share by 10 to 60% of itself, and typically moves a centre by 0.1 eV, or by 0.3 for an early metal's d and 0.7 for a metal's p."}, "notes": ["Our DFT code projects the states on free atoms' orbitals, made orthogonal by Löwdin's method, and our own script averages over energy, so counts and shares are approximate.", "A shell's centre is the mean energy of the middle 80% of its filled states, over all its element's atoms, and its marks are the means around their 10% and 90% points. Its count includes its share of the bonds, so a formally empty shell has one too.", "Energies are from the Fermi level, and states are counted down to −12 eV, or −17 for Y 4d, In 5s, In 5p, Ge 4s and Ge 4p. A shell may have gaps between its marks, so its centre is a mean and needn't be a level. Weight in a distant band can pull a mark far out, and the centre too.", "Densities of states are of both spins, and are converged to about 5%, except beside narrow peaks and in dips. Those at the Fermi level are averaged over about 0.1 eV, so beside a steep edge they take in its tail.", "The rest of the states lies in shells that aren't named, such as most elements' outer s, or in no orbital, as between the atoms. Most metals' empty p shells aren't projected on, so their neighbours' counts and shares take in part of that weight.", "The d shell of Y is wide enough to take in part of the neighbours' states, so its weight in the filled states and at the Fermi level can be too high.", "These states are calculated without spin–orbit coupling, which would split In 5p and Pt 5d."], "caution": "The crystal's structure or ground state is in some doubt; see the notes after the results.", "structure": {"cell": {"a": 4.159, "c": 11.975}, "sites": [["Y", "2g", 0, 0.5, 0.2719], ["Pt", "1a", 0, 0, 0], ["Pt", "1b", 0.5, 0.5, 0], ["Pt", "2g", 0, 0.5, 0.6433], ["In", "1c", 0.5, 0.5, 0.5], ["In", "2g", 0, 0.5, 0.8614], ["Ge", "1d", 0, 0, 0.5]], "relaxed_in": "r²SCAN", "starting_structure": "a guess, made by putting other elements into a known structure and scaling its cell"}, "values": {"filled_shells": {"Y 4d": {"electrons_per_atom": 1.9, "centre_eV": -2.65, "lower_mark_eV": -6.4, "upper_mark_eV": -0.3}, "Pt 5d": {"electrons_per_atom": 9.0, "centre_eV": -3.43, "lower_mark_eV": -5.0, "upper_mark_eV": -1.8}, "In 5s": {"electrons_per_atom": 1.2, "centre_eV": -6.4, "lower_mark_eV": -8.8, "upper_mark_eV": -1.7}, "In 5p": {"electrons_per_atom": 2.2, "centre_eV": -3.44, "lower_mark_eV": -7.2, "upper_mark_eV": -0.6}, "Ge 4s": {"electrons_per_atom": 1.4, "centre_eV": -8.93, "lower_mark_eV": -11.0, "upper_mark_eV": -2.7}, "Ge 4p": {"electrons_per_atom": 2.9, "centre_eV": -3.73, "lower_mark_eV": -7.3, "upper_mark_eV": -0.6}}, "states_at_the_fermi_level_per_eV_per_atom": 0.3, "mean_states_per_eV_per_atom_in_ranges_from_the_fermi_level": {"−1.5 to 0 eV": 0.47, "−0.3 to 0 eV": 0.34, "0 to 0.3 eV": 0.35, "0 to 1.5 eV": 0.43}, "shares_at_the_fermi_level_percent": {"Y 4d": 31, "In 5p": 26, "Pt 5d": 22, "Ge 4p": 8, "In 5s": 4, "Ge 4s": 1, "the rest": 8}, "states_at_the_fermi_level_per_eV_per_atom_of_its_element": {"Y 4d": 0.46, "Pt 5d": 0.17, "In 5s": 0.037, "In 5p": 0.26, "Ge 4s": 0.015, "Ge 4p": 0.23}}, "ground_state": {"method": "r²SCAN", "program": "our DFT code", "energy_above_hull_meV_per_atom": 203, "magnetic_order": "none"}, "notes_on_the_results": {"notes": ["Within 1.5 eV of the Fermi level the density of states, per eV and atom and averaged over about 0.1 eV, is highest (0.58) at the lower end of that range. Within 1.5 eV of the Fermi level it is lowest (0.30) at the Fermi level.", "The remaining notes are on the crystal's structure and ground state.", "The crystal's relaxation moved far from the starting structure."]}, "run_times": {"this_property": ["Our DFT code, r²SCAN single point with density of states (10 atoms, 243 k-points, 1,536-point k-mesh for the density of states): 39 s on 16 vCPUs (AMD EPYC)."]}}